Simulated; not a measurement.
{"series": "Adsorption of light diatomic gases on hydroxylated monoclinic HfO₂(-111), with 2.3 terminal OH and 2.3 bridging OH per nm²", "what_changes": "the molecule", "about": "These values are gathered from the members' own records, and the series may have further members that aren't given here. A pair of members is compared in the methods that have both. The methods disagree on it if two put it in opposite orders, each by more than any stated margin, and it's otherwise too close to tell if one is within that margin. Signs are counted likewise. A percentage is null where the mean size is within the margin. Agreement between methods doesn't show that they're right.", "quantities": [{"quantity": "adsorption energy, in eV", "methods_and_checks": ["Plane-wave PAW DFT, with one adsorbate in a periodic slab's cell. A learned potential proposed the poses, r²SCAN+rVV10 relaxed the best, and the other functionals took its lowest structure, which they relaxed again on metals and left as it was elsewhere, so another form may be lower in them. Each value is for the lowest structure found in which the adsorbate stays whole, counted from the clean slab and the free adsorbate, and is negative for binding. A member that reacted in every start, or in effect in its lowest structure, is missing. Reactions weren't searched for and no barrier was calculated, so a member with no remark on a lower product may be only metastable too. Members can also differ in their cell, as each one's coverage shows, and unlike surfaces in their slab's thickness and in how fully they're ended."], "members": [{"member": "H2", "note": "0.8 per nm²; H partly bonded to the surface's Hf at 2.53 Å; its class is unchecked against measurements", "r²SCAN+rVV10": -0.2, "rev-vdW-DF2": -0.14, "RPBE-D3": -0.13, "HSE06-D3": -0.2, "ωB97M-V": -0.21}, {"member": "N2", "note": "0.8 per nm²; N bonded to the surface's Hf at 2.56 Å; its class is unchecked against measurements", "r²SCAN+rVV10": -0.39, "rev-vdW-DF2": -0.3, "RPBE-D3": -0.23, "HSE06-D3": -0.36, "ωB97M-V": -0.38}, {"member": "CO", "note": "0.8 per nm²; C bonded to the surface's Hf at 2.54 Å; its class is unchecked against measurements", "r²SCAN+rVV10": -0.63, "rev-vdW-DF2": -0.54, "RPBE-D3": -0.44, "HSE06-D3": -0.59, "ωB97M-V": -0.58}, {"member": "NO", "note": "0.8 per nm²; N bonded to the surface's Hf at 2.50 Å; its class is unchecked against measurements", "r²SCAN+rVV10": -0.58, "rev-vdW-DF2": -0.5, "RPBE-D3": -0.38, "HSE06-D3": -0.44, "ωB97M-V": -0.45}, {"member": "O2", "note": "0.8 per nm²; O bonded to the surface's Hf at 2.65 Å; its class is unchecked against measurements", "r²SCAN+rVV10": -0.3, "rev-vdW-DF2": -0.2, "RPBE-D3": -0.1, "HSE06-D3": -0.2, "ωB97M-V": -0.28}], "agreement": {"margin": 0.05, "all methods": {"on_each_member's_sign": {"agree": 5, "disagree": 0}, "on_each_pair's_order": {"agree": 8, "disagree": 0, "too_close_to_tell": 2}}, "rev-vdW-DF2 against r²SCAN+rVV10": {"on_each_member's_sign": {"agree": 5, "disagree": 0}, "on_each_pair's_order": {"agree": 9, "disagree": 0, "too_close_to_tell": 1}, "mean_difference": 0.084, "mean_absolute_difference_as_percent_of_the_mean_size": 20.0, "mean_absolute_difference_in_changes_between_members_as_percent_of_their_mean_size": 7.9}, "RPBE-D3 against r²SCAN+rVV10": {"on_each_member's_sign": {"agree": 5, "disagree": 0}, "on_each_pair's_order": {"agree": 8, "disagree": 0, "too_close_to_tell": 2}, "mean_difference": 0.164, "mean_absolute_difference_as_percent_of_the_mean_size": 39.0, "mean_absolute_difference_in_changes_between_members_as_percent_of_their_mean_size": 26.3}, "HSE06-D3 against r²SCAN+rVV10": {"on_each_member's_sign": {"agree": 5, "disagree": 0}, "on_each_pair's_order": {"agree": 8, "disagree": 0, "too_close_to_tell": 2}, "mean_difference": 0.062, "mean_absolute_difference_as_percent_of_the_mean_size": 14.8, "mean_absolute_difference_in_changes_between_members_as_percent_of_their_mean_size": 30.7}, "ωB97M-V against r²SCAN+rVV10": {"on_each_member's_sign": {"agree": 5, "disagree": 0}, "on_each_pair's_order": {"agree": 9, "disagree": 0, "too_close_to_tell": 1}, "mean_difference": 0.04, "mean_absolute_difference_as_percent_of_the_mean_size": 10.5, "mean_absolute_difference_in_changes_between_members_as_percent_of_their_mean_size": 28.1}}}]}